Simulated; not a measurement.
{"material": "R-3m As(0001) on F-43m BN(110)", "family": "metals on semiconductors and insulators", "design": {"substrate": "BN F-43m", "film": "As", "fit": 1}, "method": "One abrupt interface between two stoichiometric slabs in vacuum, at 0 K, with the film strained to the substrate. Indices are on the axes of each space group's standard setting. Each crystal was relaxed beforehand in r²SCAN+rVV10 in VASP. The learned potential PET-MAD ranked its faces and endings, and with D3 chose the arrangement, and but for magnetic metals and some other magnets set the film's thinning and inner displacements and each slab's far face, which DFT holds as they are. r²SCAN+rVV10 in our DFT code (PAW, 480 eV, dipole correction) relaxed up to 6 Å on each side of the interface, and the same atoms of each slab alone, for up to three pairs of endings. The values are those of the pair with the highest work of separation less the cost of its two cuts, which is the potential's less what the bare slabs gain in DFT. Band edges are those of the unstrained bulk crystals in HSE06, plus any spin–orbit shift from r²SCAN in VASP, lined up by the atoms' potentials in each slab's middle, and followed to the interface along any field there.", "check_against_measurements": {"summary": "The barriers were compared with published measurements on 249 pairs, whatever face was measured and with a pair's two barriers related by its measured gap, and were 0.45 eV off for electrons and 0.53 for holes (root mean square), with the largest misses on wide gaps. Their differences between two substrates under one metal beat predicting none, though for electrons only narrowly without the gaps of over 5 eV, but those between two metals on one substrate didn't: they were 0.44 eV off against 0.38, though 70% of those measured at 0.2 eV or more had the right sign. The works were compared with those of 62 pairs, mostly from liquid drops on ceramics or glass and then raised by 28% (the median by which the solid metals' calculated surface energies exceed their liquids' measured surface tensions), and were 0.76 J/m² too high on average, most of all on nitrides, SiC and diamond, and their differences were worse than predicting none (1.04 against 0.54 J/m²). The dipole is unchecked. Where two metals' barriers were calculated to differ by 0.65 eV or more, the measured difference was typically a third of that, so a ranking of metals is the calculation's, and may not hold in real contacts. The 25 electron barriers that were calculated at 0.6 eV or less, with 1.5 eV or more for holes, were 0.5 eV too low on average. About a fifth of the library was added after this comparison: most of its magnets, ordered alloys and semimetals, every crystal of over 24 atoms, and those with Pr, Nd or a noble gas. Eleven electron barriers with those metals, seven of them Cr's, were then 0.77 eV off, or 0.43 without Cr on BN, which was 2.2 eV too low. Three more were stopped unfinished.", "properties": {"electron barrier": {"bar": "missed, with an error in a change of substrate of 0.63 eV, against a bar of 0.40 and 1.31 for predicting no change", "least_change_taken_as_resolved": "0.65 eV"}, "hole barrier": {"bar": "missed, with an error in a change of substrate of 0.80 eV, against a bar of 0.40 and 1.71 for predicting no change", "least_change_taken_as_resolved": "0.8 eV"}}, "failed": {"a barrier's change between two metals on one substrate": "an error of 0.44 eV, against a bar of 0.40 and 0.38 for predicting no change", "work of separation": "an error in a change of 1.04 J/m², against a bar of 0.45 and 0.54 for predicting no change"}}, "known_limit": "Against measurements of liquid metals on crystals with a gap, this method's works of separation did worse than predicting no change. They are those of ideal, clean faces, and can be many times the measured ones, above all on diamond, SiC and nitrides. Our DFT code often warns that a k-mesh, which is shifted off Γ, lacks the crystal's symmetry. For 107 bulk crystals with that warning, the HSE06 gaps were within 0.1 eV of VASP's. Its effect on the slabs is untested.", "warnings": ["Nothing tests how far the two crystals would react in time, or whether this interface could be grown. Other faces, endings or oxygen contents can give very different values."], "caution": "Some of these results are doubtful; see the notes after them.", "substrate": {"formula": "BN", "space_group": "F-43m", "lattice_lengths_A": [3.611, 3.611, 3.611], "face": "(110)", "cells_in_the_ending": 1, "outer_planes_before_relaxing": "BN, BN at 1.3 Å, BN at 2.6 Å", "on_the_relaxed_bare_face": "each element's outermost atom lies at a depth of 0.0 Å for N and 0.2 Å for B", "hse06_gap_eV": 5.79, "r2scan_rvv10_gap_without_spin_orbit_coupling_eV": 4.96, "spin_orbit_coupling_included": false, "bare_ionisation_energy_eV": 7.92, "bare_electron_affinity_eV": 2.13}, "film": {"formula": "As", "space_group": "R-3m", "lattice_lengths_A": [3.765, 3.765, 10.711], "face": "(0001)", "cells_in_the_ending": 1, "outer_planes_before_relaxing": "As, As at 1.3 Å", "note": "The lattice lengths are the unstrained crystal's, and the bare levels the strained film's.", "bare_work_function_eV": 4.28}, "fit": "4 cells of As(0001) on 5 of BN(110), with [1-210] along [001], in 46.1 Å² and 142 atoms; the film is strained by −2.1% and −4.1% in the plane and +6.7% along its normal", "values": {"electron_barrier_eV": 2.0, "hole_barrier_eV": 3.79, "work_of_separation_J_per_m2": 0.3, "shortest_distance_across_A": 3.39, "interface_dipole_eV": 0.16}, "standard_errors": {}, "definitions": {"electron_barrier_eV": "The substrate's conduction edge less the Fermi level.", "hole_barrier_eV": "The Fermi level less the substrate's valence edge.", "work_of_separation_J_per_m2": "The energy to part the interface into two relaxed slabs, with the film still strained.", "shortest_distance_across_A": "The shortest distance between an atom of the substrate and one of the film.", "interface_dipole_eV": "How far joining raises the film's levels against the substrate's, from where a common vacuum level puts them."}, "search": ["the learned potential PET-MAD, with D3's dispersion, relaxed 32 placings, and has a work of separation of 0.29 J/m² for this one", "BN ends, before relaxing and in one cell of its face, in BN, BN at 1.3 Å, BN at 2.6 Å", "As ends, before relaxing and in one cell of its face, in As, As at 1.3 Å"], "other_endings": [], "bonding": "shortest distance across 3.39 Å (As–N, the film's atom first); contacts within 1.17 times their covalent radii and 0.7 Å of both atoms' shortest: none", "structure": {"cell_A": [[0.0, 3.611, 0.0], [-12.765, 0.0, 0.0], [0.0, 0.0, 43.2]], "symbols": "B N B N B N B N B N B N B N B N B N B N B N B N B N B N B N B N B N B N B N B N B N B N B N B N B N B N B N B N B N B N B N B N B N B N B N B N B N B N B N B N B N B N B N B N B N B N B N B N B N B N B N B N B N B N B N As As As As As As As As As As As As As As As As As As As As As As As As As As As As As As As As", "substrate_atoms": 110, "positions_from_the_learned_potential_A": [[-10.21, 3.42, 6.96], [-8.94, 2.76, 6.74], [-8.94, 1.8, 7.96], [-10.21, 0.92, 7.98], [-10.21, 3.61, 9.3], [-8.94, 2.71, 9.29], [-8.94, 1.81, 10.56], [-10.21, 0.9, 10.56], [-10.21, 3.61, 11.83], [-8.94, 2.71, 11.83], [-8.94, 1.81, 13.11], [-10.21, 0.9, 13.11], [-10.21, 0.0, 14.39], [-8.94, 2.71, 14.39], [-8.94, 1.81, 15.66], [-10.21, 0.9, 15.66], [-10.21, 3.61, 16.91], [-8.94, 2.71, 16.94], [-8.94, 1.81, 18.25], [-10.21, 0.93, 18.25], [-10.21, 3.43, 19.27], [-8.93, 2.77, 19.49], [-7.66, 3.42, 6.96], [-6.38, 2.76, 6.74], [-6.38, 1.8, 7.96], [-7.66, 0.92, 7.98], [-7.66, 3.61, 9.3], [-6.38, 2.71, 9.29], [-6.38, 1.81, 10.56], [-7.66, 0.9, 10.56], [-7.66, 3.61, 11.83], [-6.38, 2.71, 11.83], [-6.38, 1.81, 13.11], [-7.66, 0.9, 13.11], [-7.66, 0.0, 14.39], [-6.38, 2.71, 14.39], [-6.38, 1.81, 15.66], [-7.66, 0.9, 15.66], [-7.66, 3.61, 16.91], [-6.38, 2.71, 16.93], [-6.38, 1.8, 18.24], [-7.66, 0.93, 18.24], [-7.66, 3.43, 19.26], [-6.38, 2.77, 19.48], [-5.11, 3.42, 6.96], [-3.83, 2.76, 6.74], [-3.83, 1.8, 7.96], [-5.11, 0.92, 7.98], [-5.11, 3.61, 9.3], [-3.83, 2.71, 9.29], [-3.83, 1.81, 10.56], [-5.11, 0.9, 10.56], [-5.11, 3.61, 11.83], [-3.83, 2.71, 11.83], [-3.83, 1.81, 13.11], [-5.11, 0.9, 13.11], [-5.11, 0.0, 14.39], [-3.83, 2.71, 14.39], [-3.83, 1.81, 15.66], [-5.11, 0.9, 15.66], [-5.11, 3.61, 16.91], [-3.83, 2.71, 16.93], [-3.83, 1.8, 18.24], [-5.1, 0.93, 18.24], [-5.1, 3.43, 19.25], [-3.83, 2.76, 19.48], [-2.55, 3.42, 6.96], [-1.28, 2.76, 6.74], [-1.28, 1.8, 7.96], [-2.55, 0.92, 7.98], [-2.55, 3.61, 9.3], [-1.28, 2.71, 9.29], [-1.28, 1.81, 10.56], [-2.55, 0.9, 10.56], [-2.55, 3.61, 11.83], [-1.28, 2.71, 11.83], [-1.28, 1.81, 13.11], [-2.55, 0.9, 13.11], [-2.55, 0.0, 14.39], [-1.28, 2.71, 14.39], [-1.28, 1.81, 15.66], [-2.55, 0.9, 15.66], [-2.55, 3.61, 16.91], [-1.28, 2.71, 16.93], [-1.28, 1.8, 18.24], [-2.55, 0.93, 18.24], [-2.55, 3.43, 19.25], [-1.28, 2.77, 19.48], [-0.0, 3.42, 6.96], [-11.49, 2.76, 6.74], [-11.49, 1.8, 7.96], [-0.0, 0.92, 7.98], [-12.76, 3.61, 9.3], [-11.49, 2.71, 9.29], [-11.49, 1.81, 10.56], [-12.77, 0.9, 10.56], [0.0, 3.61, 11.83], [-11.49, 2.71, 11.83], [-11.49, 1.81, 13.11], [-12.77, 0.9, 13.11], [-12.77, 0.0, 14.39], [-11.49, 2.71, 14.39], [-11.49, 1.81, 15.66], [0.0, 0.9, 15.66], [-12.76, 3.61, 16.91], [-11.49, 2.71, 16.94], [-11.49, 1.81, 18.25], [-12.76, 0.93, 18.24], [-12.76, 3.43, 19.26], [-11.49, 2.77, 19.49], [-8.21, 0.43, 36.46], [-7.14, 2.24, 35.12], [-6.04, 0.42, 32.1], [-8.16, 0.42, 30.77], [-7.1, 2.23, 28.28], [-6.03, 0.42, 26.95], [-8.13, 0.42, 24.02], [-7.05, 2.22, 22.69], [-5.02, 2.24, 36.46], [-3.95, 0.43, 35.12], [-2.84, 2.23, 32.1], [-4.97, 2.23, 30.77], [-3.91, 0.42, 28.28], [-2.84, 2.23, 26.94], [-4.92, 2.23, 24.02], [-3.85, 0.44, 22.68], [-1.83, 0.43, 36.46], [-0.75, 2.24, 35.12], [-12.42, 0.42, 32.1], [-1.78, 0.42, 30.77], [-0.72, 2.23, 28.28], [-12.41, 0.42, 26.94], [-1.73, 0.42, 24.02], [-0.66, 2.22, 22.68], [-11.4, 2.24, 36.46], [-10.33, 0.43, 35.12], [-9.23, 2.23, 32.1], [-11.35, 2.23, 30.77], [-10.29, 0.42, 28.28], [-9.22, 2.23, 26.94], [-11.29, 2.23, 23.98], [-10.23, 0.44, 22.64]], "relaxed_positions_A": [[-10.21, 3.42, 6.96], [-8.94, 2.76, 6.74], [-8.94, 1.8, 7.96], [-10.21, 0.92, 7.98], [-10.21, 3.61, 9.3], [-8.94, 2.71, 9.29], [-8.94, 1.81, 10.56], [-10.21, 0.9, 10.56], [-10.21, 3.61, 11.83], [-8.94, 2.71, 11.83], [-8.94, 1.81, 13.11], [-10.21, 0.9, 13.11], [-10.21, 0.0, 14.39], [-8.94, 2.71, 14.39], [-8.94, 1.81, 15.66], [-10.21, 0.9, 15.66], [-10.22, 3.6, 16.93], [-8.94, 2.7, 16.93], [-8.94, 1.79, 18.27], [-10.22, 0.92, 18.25], [-10.21, 3.43, 19.3], [-8.93, 2.76, 19.49], [-7.66, 3.42, 6.96], [-6.38, 2.76, 6.74], [-6.38, 1.8, 7.96], [-7.66, 0.92, 7.98], [-7.66, 3.61, 9.3], [-6.38, 2.71, 9.29], [-6.38, 1.81, 10.56], [-7.66, 0.9, 10.56], [-7.66, 3.61, 11.83], [-6.38, 2.71, 11.83], [-6.38, 1.81, 13.11], [-7.66, 0.9, 13.11], [-7.66, 0.0, 14.39], [-6.38, 2.71, 14.39], [-6.38, 1.81, 15.66], [-7.66, 0.9, 15.66], [-7.66, 3.6, 16.92], [-6.39, 2.7, 16.93], [-6.38, 1.79, 18.27], [-7.66, 0.92, 18.24], [-7.66, 3.43, 19.27], [-6.38, 2.76, 19.48], [-5.11, 3.42, 6.96], [-3.83, 2.76, 6.74], [-3.83, 1.8, 7.96], [-5.11, 0.92, 7.98], [-5.11, 3.61, 9.3], [-3.83, 2.71, 9.29], [-3.83, 1.81, 10.56], [-5.11, 0.9, 10.56], [-5.11, 3.61, 11.83], [-3.83, 2.71, 11.83], [-3.83, 1.81, 13.11], [-5.11, 0.9, 13.11], [-5.11, 0.0, 14.39], [-3.83, 2.71, 14.39], [-3.83, 1.81, 15.66], [-5.11, 0.9, 15.66], [-5.11, 3.6, 16.92], [-3.83, 2.7, 16.93], [-3.83, 1.79, 18.26], [-5.11, 0.92, 18.24], [-5.1, 3.43, 19.27], [-3.83, 2.75, 19.48], [-2.55, 3.42, 6.96], [-1.28, 2.76, 6.74], [-1.28, 1.8, 7.96], [-2.55, 0.92, 7.98], [-2.55, 3.61, 9.3], [-1.28, 2.71, 9.29], [-1.28, 1.81, 10.56], [-2.55, 0.9, 10.56], [-2.55, 3.61, 11.83], [-1.28, 2.71, 11.83], [-1.28, 1.81, 13.11], [-2.55, 0.9, 13.11], [-2.55, 0.0, 14.39], [-1.28, 2.71, 14.39], [-1.28, 1.81, 15.66], [-2.55, 0.9, 15.66], [-2.56, 3.6, 16.92], [-1.28, 2.7, 16.93], [-1.28, 1.79, 18.27], [-2.55, 0.92, 18.24], [-2.56, 3.43, 19.27], [-1.28, 2.76, 19.48], [-0.0, 3.42, 6.96], [-11.49, 2.76, 6.74], [-11.49, 1.8, 7.96], [-0.0, 0.92, 7.98], [-12.76, 3.61, 9.3], [-11.49, 2.71, 9.29], [-11.49, 1.81, 10.56], [-12.77, 0.9, 10.56], [0.0, 3.61, 11.83], [-11.49, 2.71, 11.83], [-11.49, 1.81, 13.11], [-12.77, 0.9, 13.11], [-12.77, 0.0, 14.39], [-11.49, 2.71, 14.39], [-11.49, 1.81, 15.66], [0.0, 0.9, 15.66], [-12.77, 3.6, 16.92], [-11.49, 2.7, 16.93], [-11.49, 1.79, 18.27], [-12.77, 0.92, 18.25], [-12.77, 3.43, 19.28], [-11.49, 2.76, 19.49], [-8.26, 0.42, 36.37], [-7.19, 2.23, 35.03], [-6.08, 0.41, 32.01], [-8.21, 0.41, 30.68], [-7.15, 2.22, 28.19], [-6.07, 0.41, 26.87], [-8.12, 0.38, 24.08], [-7.03, 2.18, 22.76], [-5.07, 2.23, 36.37], [-3.99, 0.42, 35.03], [-2.89, 2.22, 32.01], [-5.02, 2.22, 30.68], [-3.96, 0.41, 28.19], [-2.88, 2.22, 26.87], [-4.91, 2.23, 24.11], [-3.84, 0.43, 22.77], [-1.88, 0.42, 36.37], [-0.8, 2.23, 35.03], [-12.47, 0.41, 32.01], [-1.82, 0.41, 30.68], [-0.77, 2.22, 28.19], [-12.45, 0.41, 26.87], [-1.71, 0.38, 24.11], [-0.64, 2.18, 22.76], [-11.45, 2.23, 36.37], [-10.38, 0.42, 35.03], [-9.28, 2.22, 32.01], [-11.4, 2.22, 30.68], [-10.34, 0.41, 28.19], [-9.26, 2.22, 26.87], [-11.27, 2.23, 24.07], [-10.22, 0.43, 22.72]], "largest_force_eV_per_A": 0.111}, "notes_on_the_results": {"warnings": ["As has few states at its Fermi level, which its faces, strain or doping can therefore move, and it's calculated without spin–orbit coupling."]}, "run_times": ["structure search with the learned potential PET-MAD and D3 (142 atoms): 530 s on 16 vCPUs (AMD EPYC).", "r²SCAN+rVV10 potentials and edges of a bulk crystal in our DFT code (2 atoms): 5 s on 16 vCPUs (AMD EPYC).", "HSE06 band edges of a bulk crystal in our DFT code (2 atoms): 6 s on 16 vCPUs (AMD EPYC).", "r²SCAN+rVV10 relaxation of a slab in our DFT code, 3 runs (32 to 142 atoms): 61 to 598 s each on 16 vCPUs (AMD EPYC, Intel Xeon).", "r²SCAN+rVV10 single point of a slab in our DFT code (142 atoms): 237 s on 60 vCPUs (AMD EPYC).", "r²SCAN+rVV10 single point of a slab in our DFT code, 2 runs (32 to 110 atoms): 100 to 209 s each on 16 vCPUs (AMD EPYC)."]}